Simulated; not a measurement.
{"series": "The slip by 1/3[2 -1 -1 0] on (0 1 -1 0) in C40 crystals", "what_changes": "the crystal", "about": "These values are gathered from the members' own records, and the series may have further members that aren't given here. A pair of members is compared in the methods that have both. The methods disagree on it if two put it in opposite orders, each by more than any stated margin, and it's otherwise too close to tell if one is within that margin. Signs are counted likewise. A percentage is null where the mean size is within the margin. Agreement between methods doesn't show that they're right.", "quantities": [{"quantity": "the highest energy on the straight path, in mJ/m²", "methods_and_checks": ["r²SCAN relaxed a member in the DFT code, with plane waves and PAW, and any other functional is a single point on that structure, scaled to its own volume but for HSE06 and TASK. The energy of slip hasn't been checked against measurements."], "members": [{"member": "TiSi2", "r2SCAN": 2146.0, "PBEsol": 2320.0, "RPBE": 1999.0, "LDA": 2332.0}, {"member": "VSi2", "note": "r²SCAN gave atoms moments of up to 1.88 μB, though the host isn't a magnet. It tends to overstate metals' magnetism.", "r2SCAN": 2929.0, "PBEsol": 3050.0, "RPBE": 2673.0, "LDA": 3097.0}, {"member": "NbSi2", "r2SCAN": 2774.0, "PBEsol": 2914.0, "RPBE": 2575.0, "LDA": 2932.0}, {"member": "TaSi2", "r2SCAN": 2927.0, "PBEsol": 3026.0, "RPBE": 2661.0, "LDA": 3060.0}], "agreement": {"margin": 5.0, "all methods": {"on_each_member's_sign": {"agree": 4, "disagree": 0}, "on_each_pair's_order": {"agree": 5, "disagree": 0, "too_close_to_tell": 1}}, "PBEsol against r2SCAN": {"on_each_member's_sign": {"agree": 4, "disagree": 0}, "on_each_pair's_order": {"agree": 5, "disagree": 0, "too_close_to_tell": 1}, "mean_difference": 134.0, "mean_absolute_difference_as_percent_of_the_mean_size": 5.0, "mean_absolute_difference_in_changes_between_members_as_percent_of_their_mean_size": 9.8}, "RPBE against r2SCAN": {"on_each_member's_sign": {"agree": 4, "disagree": 0}, "on_each_pair's_order": {"agree": 5, "disagree": 0, "too_close_to_tell": 1}, "mean_difference": -217.0, "mean_absolute_difference_as_percent_of_the_mean_size": 8.1, "mean_absolute_difference_in_changes_between_members_as_percent_of_their_mean_size": 16.5}, "LDA against r2SCAN": {"on_each_member's_sign": {"agree": 4, "disagree": 0}, "on_each_pair's_order": {"agree": 5, "disagree": 0, "too_close_to_tell": 1}, "mean_difference": 161.0, "mean_absolute_difference_as_percent_of_the_mean_size": 6.0, "mean_absolute_difference_in_changes_between_members_as_percent_of_their_mean_size": 6.8}}}]}